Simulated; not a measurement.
{"material": "P4/nmm SnO(001) on R-3m CaGa₂As₂(10-14)", "family": "junctions of semiconductors and insulators", "design": {"substrate": "CaGa2As2", "film": "SnO", "fit": 1}, "method": "One abrupt interface between two stoichiometric slabs in vacuum, at 0 K, with the film strained to the substrate. Indices are on the axes of each space group's standard setting. Each crystal was relaxed beforehand in r²SCAN+rVV10 in VASP. The learned potential PET-MAD ranked its faces and endings, and with D3 chose the arrangement, and but for magnetic metals and some other magnets set the film's thinning and inner displacements and each slab's far face, which DFT holds as they are. r²SCAN+rVV10 in our DFT code (PAW, 480 eV, dipole correction) relaxed up to 6 Å on each side of the interface, and the same atoms of each slab alone, for up to three pairs of endings. The values are those of the pair with the highest work of separation less the cost of its two cuts, which is the potential's less what the bare slabs gain in DFT. Band edges are those of the unstrained bulk crystals in HSE06, plus any spin–orbit shift from r²SCAN in VASP, lined up by the atoms' potentials in each slab's middle, and followed to the interface along any field there.", "check_against_measurements": {"summary": "The valence offsets were compared with published measurements on 103 pairs, whatever face was measured, and the conduction offsets on 40, many of them derived from measured gaps. They were 0.91 and 0.93 eV off (root mean square). Half of the valence offsets were within 0.38 eV, but 19 missed by over 1 eV, and the worst by 3.9 eV. Sorted afterwards, those with a face that is said to be made neutral by a partly filled plane, or with a warning of a field, did no better than predicting no change, and those with a gap of over 6 eV were about 1.2 eV off. The work and the dipole are unchecked. About a fifth of the library was added after this comparison: most of its magnets, ordered alloys and semimetals, every crystal of over 24 atoms, and those with Pr, Nd or a noble gas.", "properties": {"valence offset": {"bar": "missed, with a mean error in a change of 0.92 eV, against a bar of 0.35 and 1.76 for predicting no change", "least_change_taken_as_resolved": "0.95 eV"}, "conduction offset": {"bar": "missed, with a mean error in a change of 0.70 eV, against a bar of 0.35 and 1.42 for predicting no change", "least_change_taken_as_resolved": "0.95 eV"}}}, "known_limit": "Our DFT code often warns that a k-mesh, which is shifted off Γ, lacks the crystal's symmetry. For 107 bulk crystals with that warning, the HSE06 gaps were within 0.1 eV of VASP's. Its effect on the slabs is untested.", "warnings": ["Nothing tests how far the two crystals would react in time, or whether this interface could be grown. Other faces, endings or oxygen contents can give very different values."], "caution": "Some of these results are doubtful; see the notes after them.", "substrate": {"formula": "CaGa2As2", "space_group": "R-3m", "lattice_lengths_A": [3.976, 3.976, 24.89], "face": "(10-14)", "cells_in_the_ending": 1, "outer_planes_before_relaxing": "Ga, CaAs₂ at 0.6 Å, Ga at 1.2 Å", "on_the_relaxed_bare_face": "each element's outermost atom lies at a depth of 0.0 Å for As, 0.1 Å for Ga and 0.2 Å for Ca", "hse06_gap_eV": 0.4, "r2scan_rvv10_gap_without_spin_orbit_coupling_eV": 0.18, "spin_orbit_coupling_included": true, "bare_ionisation_energy_eV": 3.23, "bare_electron_affinity_eV": 2.82}, "film": {"formula": "SnO", "space_group": "P4/nmm", "lattice_lengths_A": [3.797, 3.797, 4.771], "face": "(001)", "cells_in_the_ending": 1, "outer_planes_before_relaxing": "Sn, O₂ at 1.2 Å, Sn at 2.3 Å", "on_the_relaxed_bare_face": "each element's outermost atom lies at a depth of 0.0 Å for Sn and 1.1 Å for O", "note": "The lattice lengths are the unstrained crystal's, and the bare levels the strained film's.", "hse06_gap_eV": 0.24, "r2scan_rvv10_gap_without_spin_orbit_coupling_eV": -0.01, "spin_orbit_coupling_included": true, "bare_ionisation_energy_eV": 4.3, "bare_electron_affinity_eV": 4.06}, "fit": "5 cells of SnO(001) on 2 of CaGa₂As₂(10-14), with [100] along [1-210], in 75.4 Å² and 180 atoms; the film is strained by +4.7% and −0.1% in the plane and −0.5% along its normal", "values": {"valence_offset_eV": -0.94, "conduction_offset_eV": -1.1, "work_of_separation_J_per_m2": 0.51, "shortest_distance_across_A": 2.87, "interface_dipole_eV": 0.13, "alignment": "a broken gap (type III), with the lower conduction edge in SnO and the higher valence edge in CaGa₂As₂"}, "standard_errors": {"valence_offset_eV": 0.2, "conduction_offset_eV": 0.2, "interface_dipole_eV": 0.2}, "definitions": {"valence_offset_eV": "The film's valence edge less the substrate's.", "conduction_offset_eV": "The film's conduction edge less the substrate's.", "work_of_separation_J_per_m2": "The energy to part the interface into two relaxed slabs, with the film still strained.", "shortest_distance_across_A": "The shortest distance between an atom of the substrate and one of the film.", "interface_dipole_eV": "How far joining raises the film's levels against the substrate's, from where a common vacuum level puts them.", "standard_errors": "Rough allowances for tied endings, a field in a slab, charge in r²SCAN's bands or a semimetal's gap on the k-mesh. They aren't statistical, and leave out the method's own error."}, "search": ["the learned potential PET-MAD, with D3's dispersion, relaxed 32 placings, and has a work of separation of 0.59 J/m² for this one", "CaGa₂As₂ ends, before relaxing and in one cell of its face, in Ga, CaAs₂ at 0.6 Å, Ga at 1.2 Å", "SnO ends, before relaxing and in one cell of its face, in Sn, O₂ at 1.2 Å, Sn at 2.3 Å"], "other_endings": [], "bonding": "shortest distance across 2.87 Å (Sn–Ga, the film's atom first); contacts within 1.17 times their covalent radii and 0.7 Å of both atoms' shortest: Sn–Ga 2.7 per nm² at 2.87–2.93 Å, Sn–Ca 2.7 per nm² at 3.22–3.28 Å", "structure": {"cell_A": [[3.976, 0.0, 0.0], [0.0, 18.965, 0.0], [0.0, 0.0, 60.48]], "symbols": "Ga As Ca As Ga Ga As Ca As Ga Ga As Ca As Ga Ga As Ca As Ga Ga As Ca As Ga Ga As Ca As Ga Ga As Ca As Ga Ga As Ca As Ga Ga As Ca As Ga Ga As Ca As Ga Ga As Ca As Ga Ga As Ca As Ga Ga As Ca As Ga Ga As Ca As Ga Ga As Ca As Ga Ga As Ca As Ga Sn O O Sn Sn O O Sn Sn O O Sn Sn O O Sn Sn O O Sn Sn O O Sn Sn O O Sn Sn O O Sn Sn O O Sn Sn O O Sn Sn O O Sn Sn O O Sn Sn O O Sn Sn O O Sn Sn O O Sn Sn O O Sn Sn O O Sn Sn O O Sn Sn O O Sn Sn O O Sn Sn O O Sn Sn O O Sn Sn O O Sn Sn O O Sn Sn O O Sn", "substrate_atoms": 80, "positions_from_the_learned_potential_A": [[1.99, 3.6, 7.35], [3.98, 5.05, 7.33], [1.98, 7.29, 7.49], [3.97, 18.88, 7.45], [1.99, 1.24, 8.01], [0.0, 5.27, 9.9], [1.99, 6.71, 10.4], [3.98, 8.96, 10.44], [1.99, 1.69, 10.55], [0.0, 3.14, 11.06], [1.99, 6.95, 12.89], [0.0, 8.4, 13.4], [1.99, 1.15, 13.48], [3.98, 3.38, 13.55], [1.99, 4.83, 14.07], [3.98, 8.61, 15.91], [1.99, 0.58, 16.42], [-0.0, 2.81, 16.49], [1.99, 5.05, 16.57], [0.0, 6.49, 17.08], [1.99, 0.8, 18.92], [0.0, 2.25, 19.43], [1.99, 4.48, 19.5], [3.98, 6.71, 19.58], [1.99, 8.16, 20.09], [3.98, 2.47, 21.93], [1.99, 3.91, 22.44], [-0.0, 6.15, 22.52], [1.99, 8.38, 22.59], [0.0, 0.35, 23.1], [1.99, 4.15, 24.94], [3.97, 5.62, 25.36], [1.98, 7.81, 25.56], [3.97, 0.61, 25.61], [1.98, 2.05, 26.18], [3.97, 6.02, 27.83], [1.99, 7.31, 28.53], [3.97, 0.06, 28.57], [1.98, 2.33, 28.72], [3.97, 3.81, 28.81], [1.99, 13.08, 7.35], [3.98, 14.53, 7.33], [1.98, 16.77, 7.49], [3.97, 9.4, 7.45], [1.99, 10.73, 8.01], [0.0, 14.76, 9.9], [1.99, 16.19, 10.4], [3.98, 18.44, 10.44], [1.99, 11.18, 10.55], [0.0, 12.62, 11.06], [1.99, 16.43, 12.89], [0.0, 17.88, 13.4], [1.99, 10.63, 13.48], [3.98, 12.86, 13.55], [1.99, 14.31, 14.07], [3.98, 18.1, 15.91], [1.99, 10.06, 16.42], [-0.0, 12.3, 16.49], [1.99, 14.53, 16.57], [0.0, 15.98, 17.08], [1.99, 10.28, 18.92], [0.0, 11.73, 19.43], [1.99, 13.96, 19.5], [3.98, 16.2, 19.58], [1.99, 17.64, 20.09], [3.98, 11.95, 21.93], [1.99, 13.4, 22.44], [-0.0, 15.63, 22.52], [1.99, 17.86, 22.59], [0.0, 9.83, 23.1], [1.99, 13.65, 24.96], [3.97, 15.06, 25.5], [1.98, 17.29, 25.61], [3.97, 10.06, 25.56], [1.98, 11.5, 26.11], [3.97, 15.44, 28.1], [1.98, 16.85, 28.56], [3.97, 9.46, 28.43], [1.98, 11.66, 28.61], [3.97, 13.1, 29.01], [1.98, 14.21, 53.15], [1.98, 16.1, 51.98], [3.97, 14.21, 52.06], [3.97, 16.1, 50.89], [1.98, 14.2, 48.25], [1.98, 16.1, 47.09], [3.97, 14.21, 47.16], [3.97, 16.1, 46.0], [1.98, 14.2, 43.5], [1.98, 16.1, 42.34], [3.97, 14.21, 42.41], [3.97, 16.1, 41.25], [1.98, 14.2, 38.75], [1.98, 16.1, 37.59], [3.97, 14.21, 37.67], [3.97, 16.1, 36.5], [1.98, 14.23, 34.06], [1.98, 16.1, 32.92], [3.96, 14.2, 33.0], [3.96, 16.12, 31.78], [1.98, 10.42, 53.15], [1.98, 12.31, 51.98], [3.97, 10.41, 52.06], [3.97, 12.31, 50.89], [1.98, 10.41, 48.25], [1.98, 12.31, 47.09], [3.97, 10.41, 47.16], [3.97, 12.31, 46.0], [1.98, 10.41, 43.5], [1.98, 12.31, 42.34], [3.97, 10.41, 42.41], [3.97, 12.31, 41.25], [1.98, 10.41, 38.75], [1.98, 12.31, 37.59], [3.97, 10.41, 37.67], [3.97, 12.31, 36.5], [1.98, 10.46, 33.78], [1.98, 12.4, 32.67], [3.97, 10.54, 32.67], [3.97, 12.5, 31.73], [1.98, 6.62, 53.15], [1.98, 8.52, 51.98], [3.97, 6.62, 52.06], [3.97, 8.52, 50.89], [1.98, 6.62, 48.25], [1.98, 8.51, 47.09], [3.97, 6.62, 47.16], [3.97, 8.52, 46.0], [1.98, 6.62, 43.5], [1.98, 8.51, 42.34], [3.97, 6.62, 42.41], [3.97, 8.52, 41.25], [1.98, 6.62, 38.75], [1.98, 8.51, 37.59], [3.97, 6.62, 37.67], [3.97, 8.52, 36.5], [1.98, 6.6, 33.65], [1.98, 8.55, 32.57], [3.97, 6.58, 32.5], [3.97, 8.57, 31.5], [1.98, 2.83, 53.15], [1.98, 4.73, 51.98], [3.97, 2.83, 52.06], [3.97, 4.72, 50.89], [1.98, 2.83, 48.25], [1.98, 4.72, 47.09], [3.97, 2.83, 47.16], [3.97, 4.72, 46.0], [1.98, 2.83, 43.5], [1.98, 4.72, 42.34], [3.97, 2.83, 42.41], [3.97, 4.72, 41.25], [1.98, 2.83, 38.75], [1.98, 4.72, 37.59], [3.97, 2.83, 37.67], [3.97, 4.72, 36.5], [1.98, 2.81, 33.82], [1.98, 4.66, 32.49], [3.97, 2.77, 32.71], [3.97, 4.6, 31.5], [1.98, 18.0, 53.15], [1.98, 0.93, 51.98], [3.97, 18.0, 52.06], [3.97, 0.93, 50.89], [1.98, 18.0, 48.25], [1.98, 0.93, 47.09], [3.97, 18.0, 47.16], [3.97, 0.93, 46.0], [1.98, 18.0, 43.5], [1.98, 0.93, 42.34], [3.97, 18.0, 42.41], [3.97, 0.93, 41.25], [1.98, 18.0, 38.75], [1.98, 0.93, 37.59], [3.97, 18.0, 37.67], [3.97, 0.93, 36.5], [1.98, 17.99, 34.07], [1.98, 0.89, 32.76], [3.97, 18.0, 33.0], [3.97, 0.78, 31.74]], "relaxed_positions_A": [[1.99, 3.6, 7.35], [3.98, 5.05, 7.33], [1.98, 7.29, 7.49], [3.97, 18.88, 7.45], [1.99, 1.24, 8.01], [0.0, 5.27, 9.9], [1.99, 6.71, 10.4], [3.98, 8.96, 10.44], [1.99, 1.69, 10.55], [0.0, 3.14, 11.06], [1.99, 6.95, 12.89], [0.0, 8.4, 13.4], [1.99, 1.15, 13.48], [3.98, 3.38, 13.55], [1.99, 4.83, 14.07], [3.98, 8.61, 15.91], [1.99, 0.58, 16.42], [0.0, 2.81, 16.49], [1.99, 5.05, 16.57], [0.0, 6.49, 17.08], [1.99, 0.8, 18.92], [0.0, 2.25, 19.43], [1.99, 4.48, 19.5], [3.98, 6.71, 19.58], [1.99, 8.16, 20.09], [3.98, 2.47, 21.93], [1.99, 3.91, 22.44], [0.0, 6.15, 22.52], [1.99, 8.38, 22.59], [0.0, 0.35, 23.1], [1.99, 4.15, 24.94], [3.97, 5.6, 25.39], [1.99, 7.79, 25.56], [3.97, 0.59, 25.61], [1.99, 2.03, 26.14], [3.97, 6.01, 27.87], [1.99, 7.27, 28.61], [3.97, 0.04, 28.52], [1.98, 2.29, 28.7], [3.97, 3.76, 28.72], [1.99, 13.08, 7.35], [3.98, 14.53, 7.33], [1.98, 16.77, 7.49], [3.97, 9.4, 7.45], [1.99, 10.73, 8.01], [0.0, 14.76, 9.9], [1.99, 16.19, 10.4], [3.98, 18.44, 10.44], [1.99, 11.18, 10.55], [0.0, 12.62, 11.06], [1.99, 16.43, 12.89], [0.0, 17.88, 13.4], [1.99, 10.63, 13.48], [3.98, 12.86, 13.55], [1.99, 14.31, 14.07], [3.98, 18.1, 15.91], [1.99, 10.06, 16.42], [0.0, 12.3, 16.49], [1.99, 14.53, 16.57], [0.0, 15.98, 17.08], [1.99, 10.28, 18.92], [0.0, 11.73, 19.43], [1.99, 13.96, 19.5], [3.98, 16.2, 19.58], [1.99, 17.64, 20.09], [3.98, 11.95, 21.93], [1.99, 13.4, 22.44], [0.0, 15.63, 22.52], [1.99, 17.86, 22.59], [0.0, 9.83, 23.1], [1.99, 13.62, 24.96], [3.97, 15.04, 25.52], [1.99, 17.27, 25.59], [3.97, 10.04, 25.57], [1.99, 11.48, 26.11], [3.97, 15.44, 28.06], [1.98, 16.84, 28.59], [3.97, 9.46, 28.42], [1.98, 11.65, 28.62], [3.97, 13.11, 28.95], [1.98, 14.22, 52.99], [1.98, 16.12, 51.82], [3.96, 14.22, 51.9], [3.96, 16.12, 50.73], [1.98, 14.22, 48.09], [1.98, 16.12, 46.93], [3.97, 14.22, 47.0], [3.97, 16.12, 45.84], [1.98, 14.22, 43.34], [1.98, 16.12, 42.18], [3.97, 14.22, 42.25], [3.97, 16.12, 41.09], [1.98, 14.22, 38.59], [1.98, 16.12, 37.43], [3.97, 14.22, 37.5], [3.97, 16.12, 36.34], [1.98, 14.25, 34.02], [1.98, 16.1, 32.87], [3.97, 14.2, 32.99], [3.97, 16.1, 31.71], [1.98, 10.43, 52.99], [1.98, 12.33, 51.82], [3.96, 10.43, 51.9], [3.96, 12.33, 50.73], [1.98, 10.43, 48.09], [1.98, 12.32, 46.93], [3.97, 10.43, 47.0], [3.97, 12.32, 45.84], [1.98, 10.43, 43.34], [1.98, 12.32, 42.18], [3.97, 10.43, 42.25], [3.97, 12.32, 41.09], [1.98, 10.43, 38.59], [1.98, 12.32, 37.43], [3.97, 10.43, 37.5], [3.97, 12.32, 36.34], [1.98, 10.45, 33.82], [1.98, 12.39, 32.72], [3.97, 10.53, 32.74], [3.97, 12.47, 31.75], [1.98, 6.64, 52.99], [1.98, 8.53, 51.82], [3.96, 6.64, 51.9], [3.96, 8.53, 50.73], [1.98, 6.63, 48.09], [1.98, 8.53, 46.93], [3.97, 6.64, 47.0], [3.97, 8.53, 45.84], [1.98, 6.63, 43.34], [1.98, 8.53, 42.18], [3.97, 6.64, 42.25], [3.97, 8.53, 41.09], [1.98, 6.63, 38.59], [1.98, 8.53, 37.43], [3.97, 6.64, 37.5], [3.97, 8.53, 36.34], [1.98, 6.63, 33.69], [1.98, 8.57, 32.61], [3.97, 6.63, 32.55], [3.97, 8.59, 31.53], [1.98, 2.85, 52.99], [1.98, 4.74, 51.82], [3.96, 2.84, 51.9], [3.96, 4.74, 50.73], [1.98, 2.84, 48.09], [1.98, 4.74, 46.93], [3.97, 2.84, 47.0], [3.97, 4.74, 45.84], [1.98, 2.84, 43.34], [1.98, 4.74, 42.18], [3.97, 2.84, 42.25], [3.97, 4.74, 41.09], [1.98, 2.84, 38.59], [1.98, 4.74, 37.43], [3.97, 2.84, 37.5], [3.97, 4.74, 36.34], [1.98, 2.83, 33.82], [1.98, 4.7, 32.55], [3.97, 2.8, 32.72], [3.97, 4.66, 31.52], [1.98, 18.02, 52.99], [1.98, 0.95, 51.82], [3.96, 18.02, 51.9], [3.96, 0.95, 50.73], [1.98, 18.01, 48.09], [1.98, 0.94, 46.93], [3.97, 18.01, 47.0], [3.97, 0.95, 45.84], [1.98, 18.01, 43.34], [1.98, 0.94, 42.18], [3.97, 18.01, 42.25], [3.97, 0.95, 41.09], [1.98, 18.01, 38.59], [1.98, 0.94, 37.43], [3.97, 18.01, 37.5], [3.97, 0.95, 36.34], [1.98, 17.99, 33.98], [1.98, 0.91, 32.74], [3.97, 18.0, 32.92], [3.97, 0.84, 31.69]], "largest_force_eV_per_A": 0.051}, "notes_on_the_results": {"warnings": ["The slab of SnO carries a field, by which its levels are put 0.12 eV lower at the interface than in its middle. The values are less sure for that.", "r²SCAN all but closes SnO's gap, so its edges are less sure.", "In r²SCAN's narrower gaps the two crystals' bands overlap, so charge that passes between them may make the offsets too small."]}, "run_times": ["structure search with the learned potential PET-MAD and D3 (180 atoms): 347 s on 16 vCPUs (AMD EPYC).", "r²SCAN+rVV10 potentials and edges of a bulk crystal in our DFT code, 2 runs (4 to 5 atoms): 6 to 7 s each on 16 vCPUs (AMD EPYC, Intel Xeon).", "HSE06 band edges of a bulk crystal in our DFT code, 2 runs (4 to 5 atoms): 8 to 18 s each on 16 vCPUs (AMD EPYC).", "r²SCAN+rVV10 relaxation of a slab in our DFT code, 3 runs (80 to 180 atoms): 254 to 1,603 s each on 16 vCPUs (Intel Xeon).", "r²SCAN+rVV10 single point of a slab in our DFT code (180 atoms): 272 s on 60 vCPUs (Intel Xeon).", "r²SCAN+rVV10 single point of a slab in our DFT code, 2 runs (80 to 100 atoms): 108 to 119 s each on 16 vCPUs (Intel Xeon)."]}